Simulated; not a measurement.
{"series": "Re clusters on bare AlN(10-10)", "what_changes": "the number of atoms", "about": "These values are gathered from the members' own records, and the series may have further members that aren't given here. A pair of members is compared in the methods that have both. The methods disagree on it if two put it in opposite orders, each by more than any stated margin, and it's otherwise too close to tell if one is within that margin. Signs are counted likewise. A percentage is null where the mean size is within the margin. Agreement between methods doesn't show that they're right.", "quantities": [{"quantity": "heaped less flat, for the whole cluster (positive if flat is lower), in eV", "methods_and_checks": ["Slab DFT in our DFT code, on the lowest flat and heaped clusters that a search with learned potentials and DFT found. Each semilocal method relaxed those, and any hybrid's or VASP's values are single points. A positive binding is a gain. One that breaks or much stretches a bond of the slab counts as reacted, and is used only where no other was found, or where most clusters react. A cluster is heaped if an atom sits on top of others, or stands over 1.2 Å above one and clearly further from the slab, so an upright one counts. Any other is called flat, and can be tilted, puckered or even three-dimensional. Either may be a saddle. This method missed our own marks against measurements. In r²SCAN+rVV10, dimers' binding on metals had a median error of 47% (0.09 eV; always guessing the measured median gives 34%), too strong in 6 of 14, with the right sign in 10 of 11 changes over 0.1 eV. Lone atoms' binding, nearly all on metals, had a median error of 26% (0.53 eV; always guessing the measured median gives 15%), too strong in 21 of 26, with the right sign in 48 of 62 changes over 0.1 eV. Whether the flat cluster of six is the lower gave the observed wetting in 50 of 59 pairs, and wrongly said 'wets' in 9 and 'does not wet' in 0, while guessing that metals alone are wetted gets 50. No nitride, silica or passivated face was among these. The search can miss a form's lowest cluster, and the slab, its mesh or a sheet's cell can be too small. A search of twice the effort from another seed, on 25 random pairs whose surface mostly stays intact, ended over 0.1 eV lower for 8 of 129 structures and as much higher for 1 (by at most 1.2 eV, or 11% of that one's binding against free atoms). It found 6 forms that the first hadn't, and missed 3. With a denser mesh (and a metal one layer thicker) or a wider sheet, the binding per atom of 12 clusters of four against free atoms moved by at most 0.09 eV (2%). Heaped less flat moved by at most 0.11 eV (10% of its mean size), but for one case whose new search missed the lowest heap, by 2.0 eV."], "members": [{"member": "2 atoms", "note": "In PBEsol and rev-vdW-DF2 its lone adatom is another, from a wider search. Its own record lists doubts.", "r²SCAN+rVV10": 1.33, "PBEsol": 1.44, "rev-vdW-DF2": 1.35, "HSE06+D3(BJ)": 1.42}, {"member": "3 atoms", "note": "In PBEsol and rev-vdW-DF2 its lone adatom is another, from a wider search. Its own record lists doubts.", "r²SCAN+rVV10": 0.58, "rev-vdW-DF2": 0.52}, {"member": "4 atoms", "note": "In PBEsol and rev-vdW-DF2 its lone adatom is another, from a wider search. Its own record lists doubts.", "r²SCAN+rVV10": 0.97, "PBEsol": 0.65, "rev-vdW-DF2": 0.71, "HSE06+D3(BJ)": 0.87}, {"member": "5 atoms", "note": "In PBEsol and rev-vdW-DF2 its lone adatom is another, from a wider search. Its own record lists doubts.", "r²SCAN+rVV10": 0.26, "PBEsol": 0.12, "rev-vdW-DF2": 0.14}, {"member": "6 atoms", "note": "Its flat form's atoms differ in height by 1.0 Å, so that form isn't a level layer. In PBEsol and rev-vdW-DF2 its lone adatom is another, from a wider search. Its own record lists doubts.", "r²SCAN+rVV10": 0.93, "PBEsol": 0.92, "rev-vdW-DF2": 0.79, "HSE06+D3(BJ)": 0.91}], "agreement": {"margin": 0.05, "all methods": {"on_each_member's_sign": {"agree": 5, "disagree": 0}, "on_each_pair's_order": {"agree": 9, "disagree": 0, "too_close_to_tell": 1}}, "rev-vdW-DF2 against r²SCAN+rVV10": {"on_each_member's_sign": {"agree": 5, "disagree": 0}, "on_each_pair's_order": {"agree": 9, "disagree": 0, "too_close_to_tell": 1}, "mean_difference": -0.112, "mean_absolute_difference_as_percent_of_the_mean_size": 14.7, "mean_absolute_difference_in_changes_between_members_as_percent_of_their_mean_size": 25.3}, "PBEsol against r²SCAN+rVV10": {"on_each_member's_sign": {"agree": 4, "disagree": 0}, "on_each_pair's_order": {"agree": 5, "disagree": 0, "too_close_to_tell": 1}, "mean_difference": -0.09, "mean_absolute_difference_as_percent_of_the_mean_size": 16.6, "mean_absolute_difference_in_changes_between_members_as_percent_of_their_mean_size": 43.7}, "HSE06+D3(BJ) against r²SCAN+rVV10": {"on_each_member's_sign": {"agree": 3, "disagree": 0}, "on_each_pair's_order": {"agree": 2, "disagree": 0, "too_close_to_tell": 1}, "mean_difference": -0.01, "mean_absolute_difference_as_percent_of_the_mean_size": 6.5, "mean_absolute_difference_in_changes_between_members_as_percent_of_their_mean_size": 47.5}}}, {"quantity": "binding of the last atom, against a lone adatom, in eV", "methods_and_checks": ["Slab DFT in our DFT code, on the lowest flat and heaped clusters that a search with learned potentials and DFT found. Each semilocal method relaxed those, and any hybrid's or VASP's values are single points. A positive binding is a gain. One that breaks or much stretches a bond of the slab counts as reacted, and is used only where no other was found, or where most clusters react. A cluster is heaped if an atom sits on top of others, or stands over 1.2 Å above one and clearly further from the slab, so an upright one counts. Any other is called flat, and can be tilted, puckered or even three-dimensional. Either may be a saddle. This method missed our own marks against measurements. In r²SCAN+rVV10, dimers' binding on metals had a median error of 47% (0.09 eV; always guessing the measured median gives 34%), too strong in 6 of 14, with the right sign in 10 of 11 changes over 0.1 eV. Lone atoms' binding, nearly all on metals, had a median error of 26% (0.53 eV; always guessing the measured median gives 15%), too strong in 21 of 26, with the right sign in 48 of 62 changes over 0.1 eV. Whether the flat cluster of six is the lower gave the observed wetting in 50 of 59 pairs, and wrongly said 'wets' in 9 and 'does not wet' in 0, while guessing that metals alone are wetted gets 50. No nitride, silica or passivated face was among these. The search can miss a form's lowest cluster, and the slab, its mesh or a sheet's cell can be too small. A search of twice the effort from another seed, on 25 random pairs whose surface mostly stays intact, ended over 0.1 eV lower for 8 of 129 structures and as much higher for 1 (by at most 1.2 eV, or 11% of that one's binding against free atoms). It found 6 forms that the first hadn't, and missed 3. With a denser mesh (and a metal one layer thicker) or a wider sheet, the binding per atom of 12 clusters of four against free atoms moved by at most 0.09 eV (2%). Heaped less flat moved by at most 0.11 eV (10% of its mean size), but for one case whose new search missed the lowest heap, by 2.0 eV."], "members": [{"member": "2 atoms", "note": "In PBEsol and rev-vdW-DF2 its lone adatom is another, from a wider search. Its own record lists doubts.", "r²SCAN+rVV10": 3.34, "PBEsol": 3.49, "rev-vdW-DF2": 3.57, "HSE06+D3(BJ)": 3.11}, {"member": "3 atoms", "note": "In PBEsol and rev-vdW-DF2 its lone adatom is another, from a wider search. Its own record lists doubts.", "r²SCAN+rVV10": 2.67, "PBEsol": 2.68, "rev-vdW-DF2": 2.62}, {"member": "4 atoms", "note": "In PBEsol and rev-vdW-DF2 its lone adatom is another, from a wider search. Its own record lists doubts.", "r²SCAN+rVV10": 3.28, "PBEsol": 3.53, "rev-vdW-DF2": 3.51}, {"member": "5 atoms", "note": "In PBEsol and rev-vdW-DF2 its lone adatom is another, from a wider search. Its own record lists doubts.", "r²SCAN+rVV10": 3.03, "PBEsol": 3.32, "rev-vdW-DF2": 3.17}, {"member": "6 atoms", "note": "Its flat form's atoms differ in height by 1.0 Å, so that form isn't a level layer. In PBEsol and rev-vdW-DF2 its lone adatom is another, from a wider search. Its own record lists doubts.", "r²SCAN+rVV10": 4.46, "PBEsol": 4.47, "rev-vdW-DF2": 4.44}], "agreement": {"margin": 0.05, "all methods": {"on_each_member's_sign": {"agree": 5, "disagree": 0}, "on_each_pair's_order": {"agree": 9, "disagree": 0, "too_close_to_tell": 1}}, "PBEsol against r²SCAN+rVV10": {"on_each_member's_sign": {"agree": 5, "disagree": 0}, "on_each_pair's_order": {"agree": 9, "disagree": 0, "too_close_to_tell": 1}, "mean_difference": 0.142, "mean_absolute_difference_as_percent_of_the_mean_size": 4.2, "mean_absolute_difference_in_changes_between_members_as_percent_of_their_mean_size": 20.6}, "rev-vdW-DF2 against r²SCAN+rVV10": {"on_each_member's_sign": {"agree": 5, "disagree": 0}, "on_each_pair's_order": {"agree": 10, "disagree": 0}, "mean_difference": 0.106, "mean_absolute_difference_as_percent_of_the_mean_size": 4.0, "mean_absolute_difference_in_changes_between_members_as_percent_of_their_mean_size": 20.8}}}, {"quantity": "energy per atom over the bulk metal, in eV", "methods_and_checks": ["Slab DFT in our DFT code, on the lowest flat and heaped clusters that a search with learned potentials and DFT found. Each semilocal method relaxed those, and any hybrid's or VASP's values are single points. A positive binding is a gain. One that breaks or much stretches a bond of the slab counts as reacted, and is used only where no other was found, or where most clusters react. A cluster is heaped if an atom sits on top of others, or stands over 1.2 Å above one and clearly further from the slab, so an upright one counts. Any other is called flat, and can be tilted, puckered or even three-dimensional. Either may be a saddle. This method missed our own marks against measurements. In r²SCAN+rVV10, dimers' binding on metals had a median error of 47% (0.09 eV; always guessing the measured median gives 34%), too strong in 6 of 14, with the right sign in 10 of 11 changes over 0.1 eV. Lone atoms' binding, nearly all on metals, had a median error of 26% (0.53 eV; always guessing the measured median gives 15%), too strong in 21 of 26, with the right sign in 48 of 62 changes over 0.1 eV. Whether the flat cluster of six is the lower gave the observed wetting in 50 of 59 pairs, and wrongly said 'wets' in 9 and 'does not wet' in 0, while guessing that metals alone are wetted gets 50. No nitride, silica or passivated face was among these. The search can miss a form's lowest cluster, and the slab, its mesh or a sheet's cell can be too small. A search of twice the effort from another seed, on 25 random pairs whose surface mostly stays intact, ended over 0.1 eV lower for 8 of 129 structures and as much higher for 1 (by at most 1.2 eV, or 11% of that one's binding against free atoms). It found 6 forms that the first hadn't, and missed 3. With a denser mesh (and a metal one layer thicker) or a wider sheet, the binding per atom of 12 clusters of four against free atoms moved by at most 0.09 eV (2%). Heaped less flat moved by at most 0.11 eV (10% of its mean size), but for one case whose new search missed the lowest heap, by 2.0 eV."], "members": [{"member": "2 atoms", "note": "In PBEsol and rev-vdW-DF2 its lone adatom is another, from a wider search. Its own record lists doubts.", "r²SCAN+rVV10": 3.56, "PBEsol": 3.64, "rev-vdW-DF2": 3.41}, {"member": "3 atoms", "note": "In PBEsol and rev-vdW-DF2 its lone adatom is another, from a wider search. Its own record lists doubts.", "r²SCAN+rVV10": 3.23, "PBEsol": 3.32, "rev-vdW-DF2": 3.13}, {"member": "4 atoms", "note": "In PBEsol and rev-vdW-DF2 its lone adatom is another, from a wider search. Its own record lists doubts.", "r²SCAN+rVV10": 2.91, "PBEsol": 2.96, "rev-vdW-DF2": 2.77}, {"member": "5 atoms", "note": "In PBEsol and rev-vdW-DF2 its lone adatom is another, from a wider search. Its own record lists doubts.", "r²SCAN+rVV10": 2.77, "PBEsol": 2.78, "rev-vdW-DF2": 2.62}, {"member": "6 atoms", "note": "Its flat form's atoms differ in height by 1.0 Å, so that form isn't a level layer. In PBEsol and rev-vdW-DF2 its lone adatom is another, from a wider search. Its own record lists doubts.", "r²SCAN+rVV10": 2.44, "PBEsol": 2.47, "rev-vdW-DF2": 2.31}], "agreement": {"margin": 0.04, "all methods": {"on_each_member's_sign": {"agree": 5, "disagree": 0}, "on_each_pair's_order": {"agree": 10, "disagree": 0}}, "PBEsol against r²SCAN+rVV10": {"on_each_member's_sign": {"agree": 5, "disagree": 0}, "on_each_pair's_order": {"agree": 10, "disagree": 0}, "mean_difference": 0.052, "mean_absolute_difference_as_percent_of_the_mean_size": 1.7, "mean_absolute_difference_in_changes_between_members_as_percent_of_their_mean_size": 7.8}, "rev-vdW-DF2 against r²SCAN+rVV10": {"on_each_member's_sign": {"agree": 5, "disagree": 0}, "on_each_pair's_order": {"agree": 10, "disagree": 0}, "mean_difference": -0.134, "mean_absolute_difference_as_percent_of_the_mean_size": 4.5, "mean_absolute_difference_in_changes_between_members_as_percent_of_their_mean_size": 4.4}}}]}